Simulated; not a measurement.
{"material": "F-43m LuNiSb(110) on Imma MgB₇(011)", "family": "junctions of semiconductors and insulators", "design": {"substrate": "MgB7", "film": "LuNiSb", "fit": 1}, "method": "One abrupt interface between two stoichiometric slabs in vacuum, at 0 K, with the film strained to the substrate. Indices are on the axes of each space group's standard setting. Each crystal was relaxed beforehand in r²SCAN+rVV10 in VASP. The learned potential PET-MAD ranked its faces and endings, and with D3 chose the arrangement, and but for magnetic metals and some other magnets set the film's thinning and inner displacements and each slab's far face, which DFT holds as they are. r²SCAN+rVV10 in our DFT code (PAW, 480 eV, dipole correction) relaxed up to 6 Å on each side of the interface, and the same atoms of each slab alone, for up to three pairs of endings. The values are those of the pair with the highest work of separation less the cost of its two cuts, which is the potential's less what the bare slabs gain in DFT. Band edges are those of the unstrained bulk crystals in HSE06, plus any spin–orbit shift from r²SCAN in VASP, lined up by the atoms' potentials in each slab's middle, and followed to the interface along any field there.", "check_against_measurements": {"summary": "The valence offsets were compared with published measurements on 103 pairs, whatever face was measured, and the conduction offsets on 40, many of them derived from measured gaps. They were 0.91 and 0.93 eV off (root mean square). Half of the valence offsets were within 0.38 eV, but 19 missed by over 1 eV, and the worst by 3.9 eV. Sorted afterwards, those with a face that is said to be made neutral by a partly filled plane, or with a warning of a field, did no better than predicting no change, and those with a gap of over 6 eV were about 1.2 eV off. The work and the dipole are unchecked. About a fifth of the library was added after this comparison: most of its magnets, ordered alloys and semimetals, every crystal of over 24 atoms, and those with Pr, Nd or a noble gas.", "properties": {"valence offset": {"bar": "missed, with a mean error in a change of 0.92 eV, against a bar of 0.35 and 1.76 for predicting no change", "least_change_taken_as_resolved": "0.95 eV"}, "conduction offset": {"bar": "missed, with a mean error in a change of 0.70 eV, against a bar of 0.35 and 1.42 for predicting no change", "least_change_taken_as_resolved": "0.95 eV"}}}, "known_limit": "Where our DFT code holds a lanthanide's 4f shell in the core, it uses pslibrary's PAW files with an added f projector. That projector was set by agreement with VASP, so a repeat in VASP isn't wholly independent. Our DFT code often warns that a k-mesh, which is shifted off Γ, lacks the crystal's symmetry. For 107 bulk crystals with that warning, the HSE06 gaps were within 0.1 eV of VASP's. Its effect on the slabs is untested.", "warnings": ["The 4f electrons of Lu are held in the core, as for a trivalent atom, by pslibrary's PAW files with an added f projector that was set by agreement with VASP.", "Only those faces of MgB₇ that have small cells were tried, so it may have one of lower energy.", "Nothing tests how far the two crystals would react in time, or whether this interface could be grown. Other faces, endings or oxygen contents can give very different values."], "caution": "Some of these results are doubtful; see the notes after them.", "substrate": {"formula": "MgB7", "space_group": "Imma", "lattice_lengths_A": [5.954, 10.416, 8.092], "face": "(011)", "cells_in_the_ending": 1, "outer_planes_before_relaxing": "MgB₅, B₄ at 1.1 Å, B at 1.3 Å, B at 2.0 Å", "on_the_relaxed_bare_face": "each element's outermost atom lies at a depth of 0.0 Å for B and 0.2 Å for Mg", "hse06_gap_eV": 2.15, "r2scan_rvv10_gap_without_spin_orbit_coupling_eV": 1.67, "spin_orbit_coupling_included": false, "bare_ionisation_energy_eV": 5.93, "bare_electron_affinity_eV": 3.78}, "film": {"formula": "LuNiSb", "space_group": "F-43m", "lattice_lengths_A": [6.199, 6.199, 6.199], "face": "(110)", "cells_in_the_ending": 1, "outer_planes_before_relaxing": "LuNiSb, LuNiSb at 2.2 Å", "on_the_relaxed_bare_face": "each element's outermost atom lies at a depth of 0.0 Å for Sb, 0.2 Å for Lu and 0.3 Å for Ni", "note": "The lattice lengths are the unstrained crystal's, and the bare levels the strained film's.", "hse06_gap_eV": 0.34, "r2scan_rvv10_gap_without_spin_orbit_coupling_eV": 0.32, "spin_orbit_coupling_included": true, "bare_ionisation_energy_eV": 3.86, "bare_electron_affinity_eV": 3.51}, "fit": "3 cells of LuNiSb(110) on 2 of MgB₇(011), with [001] along [100], in 78.5 Å² and 291 atoms; the film is strained by +0.3% and −3.9% in the plane and +1.2% along its normal", "values": {"valence_offset_eV": 0.92, "conduction_offset_eV": -0.89, "work_of_separation_J_per_m2": 2.59, "shortest_distance_across_A": 2.05, "interface_dipole_eV": -1.15, "alignment": "straddling (type I), with the lower conduction edge in LuNiSb and the higher valence edge in LuNiSb"}, "standard_errors": {}, "definitions": {"valence_offset_eV": "The film's valence edge less the substrate's.", "conduction_offset_eV": "The film's conduction edge less the substrate's.", "work_of_separation_J_per_m2": "The energy to part the interface into two relaxed slabs, with the film still strained.", "shortest_distance_across_A": "The shortest distance between an atom of the substrate and one of the film.", "interface_dipole_eV": "How far joining raises the film's levels against the substrate's, from where a common vacuum level puts them."}, "search": ["the learned potential PET-MAD, with D3's dispersion, relaxed 32 placings, and has a work of separation of 2.61 J/m² for this one", "MgB₇ ends, before relaxing and in one cell of its face, in MgB₅, B₄ at 1.1 Å, B at 1.3 Å, B at 2.0 Å", "LuNiSb ends, before relaxing and in one cell of its face, in LuNiSb, LuNiSb at 2.2 Å"], "other_endings": [], "bonding": "shortest distance across 2.05 Å (Ni–B, the film's atom first); contacts within 1.17 times their covalent radii and 0.7 Å of both atoms' shortest: Ni–B 8.9 per nm² at 2.05–2.37 Å, Lu–B 10.2 per nm² at 2.36–2.99 Å, Sb–B 1.3 per nm² at 2.59 Å, Ni–Mg 1.3 per nm² at 2.61 Å, Sb–Mg 1.3 per nm² at 2.91 Å, Lu–Mg 1.3 per nm² at 3.04 Å", "structure": {"cell_A": [[5.954, 0.0, 0.0], [0.0, 13.19, 0.0], [0.0, 0.0, 56.0]], "symbols": "B B Mg B B B B B B B B B B B B Mg Mg B B B B B B B B B B B B Mg B B B B Mg B B B B B B B B B B B B Mg Mg B B B B B B B B B B B B Mg B B B B Mg B B B B B B B B B B B B Mg Mg B B B B B B B B B B B B Mg B B B B Mg B B B B B B B B B B B B Mg Mg B B B B B B B B B B B B Mg B B B B Mg B B B B B B B B B B B B Mg Mg B B B B B B B B B B B B Mg B B B B Mg B B B B B B B B B B B B Mg Mg B B B B B B B B B B B B Mg B B Lu Ni Sb Lu Ni Sb Lu Ni Sb Lu Ni Sb Lu Ni Sb Lu Ni Sb Lu Ni Sb Lu Ni Sb Lu Ni Sb Lu Ni Sb Lu Ni Sb Lu Ni Sb Lu Ni Sb Lu Ni Sb Lu Ni Sb Lu Ni Sb Lu Ni Sb Lu Ni Sb Lu Ni Sb Lu Ni Sb Lu Ni Sb Lu Ni Sb Lu Ni Sb Lu Ni Sb Lu Ni Sb Lu Ni Sb Lu Ni Sb Lu Ni Sb Lu Ni Sb Lu Ni Sb Lu Ni Sb Lu Ni Sb Lu Ni Sb", "substrate_atoms": 192, "positions_from_the_learned_potential_A": [[3.83, 2.18, 6.98], [2.13, 2.18, 6.98], [3.0, 4.42, 7.13], [1.6, 0.4, 7.03], [4.36, 0.41, 7.03], [5.95, 5.99, 7.27], [0.0, 0.29, 7.56], [2.98, 1.0, 7.9], [0.91, 2.99, 7.95], [5.04, 2.99, 7.96], [0.0, 4.53, 8.19], [5.95, 1.72, 8.78], [1.45, 4.09, 9.23], [4.51, 4.1, 9.24], [2.98, 4.87, 9.37], [4.44, 6.51, 9.33], [1.51, 6.5, 9.33], [2.98, 1.47, 9.67], [4.49, 2.37, 9.62], [1.47, 2.37, 9.62], [0.0, 4.81, 10.04], [0.0, 1.98, 10.62], [5.04, 3.52, 10.89], [0.92, 3.52, 10.89], [2.98, 5.56, 10.97], [5.95, 6.39, 10.93], [0.0, 0.64, 11.7], [4.45, 6.16, 11.83], [1.51, 6.16, 11.83], [2.98, 1.88, 11.88], [2.05, 4.41, 11.98], [3.9, 4.41, 11.98], [0.93, 0.48, 13.25], [5.03, 0.48, 13.25], [0.0, 3.01, 13.34], [1.51, 5.32, 13.4], [4.45, 5.32, 13.4], [2.98, 4.25, 13.52], [0.0, 5.15, 14.25], [2.98, 5.94, 14.27], [3.9, 1.35, 14.35], [2.05, 1.35, 14.35], [2.98, 2.88, 14.59], [2.98, 0.07, 15.21], [4.45, 2.5, 15.59], [1.51, 2.5, 15.59], [0.0, 3.37, 15.64], [1.49, 4.93, 15.81], [4.47, 4.93, 15.81], [2.98, 6.49, 15.98], [1.51, 0.77, 16.02], [4.45, 0.77, 16.02], [2.98, 3.19, 16.41], [2.98, 0.38, 17.03], [2.05, 1.92, 17.26], [3.9, 1.92, 17.26], [0.0, 3.92, 17.35], [2.98, 4.71, 17.36], [0.0, 5.6, 18.1], [1.47, 4.53, 18.22], [4.48, 4.53, 18.22], [0.0, 0.25, 18.27], [5.03, 2.78, 18.37], [0.93, 2.78, 18.37], [0.93, 5.45, 19.64], [5.03, 5.45, 19.64], [2.98, 1.38, 19.73], [4.48, 3.69, 19.79], [1.47, 3.69, 19.79], [0.0, 2.62, 19.91], [2.97, 3.49, 20.65], [5.95, 4.3, 20.65], [3.91, 6.34, 20.74], [2.05, 6.34, 20.73], [5.95, 1.26, 20.96], [2.97, 5.06, 21.58], [1.45, 0.88, 21.97], [4.48, 0.88, 21.93], [2.97, 1.75, 21.96], [4.44, 3.34, 22.24], [1.47, 3.32, 22.21], [5.95, 4.92, 22.29], [1.52, 5.76, 22.39], [4.43, 5.75, 22.4], [5.93, 1.56, 22.76], [2.97, 5.34, 23.42], [5.01, 0.31, 23.58], [0.9, 0.3, 23.61], [2.93, 2.26, 23.68], [5.93, 3.04, 23.81], [2.95, 3.89, 24.33], [4.37, 2.88, 24.62], [1.55, 2.92, 24.55], [0.02, 5.46, 24.44], [2.03, 1.15, 24.66], [3.86, 1.11, 24.71], [0.85, 8.77, 6.98], [5.11, 8.77, 6.98], [0.02, 11.01, 7.13], [4.58, 7.0, 7.03], [1.38, 7.01, 7.03], [2.98, 12.58, 7.27], [2.98, 6.88, 7.56], [0.0, 7.6, 7.9], [3.89, 9.58, 7.95], [2.07, 9.58, 7.96], [2.98, 11.12, 8.19], [2.98, 8.31, 8.78], [4.43, 10.69, 9.23], [1.53, 10.69, 9.24], [0.0, 11.46, 9.37], [1.46, 13.1, 9.33], [4.49, 13.1, 9.33], [0.0, 8.07, 9.67], [1.51, 8.96, 9.62], [4.44, 8.96, 9.62], [2.98, 11.4, 10.04], [2.98, 8.57, 10.62], [2.06, 10.12, 10.89], [3.9, 10.12, 10.89], [5.95, 12.15, 10.97], [2.98, 12.98, 10.93], [2.98, 7.23, 11.7], [1.47, 12.76, 11.83], [4.48, 12.76, 11.83], [0.0, 8.47, 11.88], [5.03, 11.0, 11.98], [0.93, 11.0, 11.98], [3.9, 7.08, 13.25], [2.05, 7.08, 13.25], [2.98, 9.61, 13.34], [4.48, 11.92, 13.4], [1.47, 11.92, 13.4], [0.0, 10.85, 13.52], [2.98, 11.74, 14.25], [0.0, 12.53, 14.27], [0.93, 7.94, 14.35], [5.03, 7.94, 14.35], [0.0, 9.47, 14.59], [0.0, 6.67, 15.21], [1.47, 9.09, 15.59], [4.48, 9.09, 15.59], [2.98, 9.96, 15.64], [4.47, 11.52, 15.81], [1.49, 11.52, 15.81], [0.0, 13.08, 15.98], [4.48, 7.36, 16.02], [1.47, 7.36, 16.02], [0.0, 9.78, 16.41], [0.0, 6.98, 17.03], [5.03, 8.51, 17.26], [0.93, 8.51, 17.26], [2.98, 10.51, 17.35], [0.0, 11.3, 17.36], [2.98, 12.2, 18.1], [4.45, 11.13, 18.22], [1.51, 11.13, 18.22], [2.98, 6.84, 18.27], [2.05, 9.37, 18.37], [3.9, 9.37, 18.37], [3.9, 12.04, 19.64], [2.05, 12.04, 19.64], [0.0, 7.98, 19.73], [1.51, 10.29, 19.79], [4.45, 10.29, 19.79], [2.98, 9.22, 19.91], [5.95, 10.08, 20.67], [2.98, 10.9, 20.65], [0.92, 12.91, 20.72], [5.03, 12.91, 20.71], [2.98, 7.88, 20.99], [5.95, 11.64, 21.57], [4.44, 7.48, 22.01], [1.52, 7.5, 21.98], [5.95, 8.38, 22.02], [1.48, 9.95, 22.28], [4.45, 9.93, 22.23], [2.97, 11.52, 22.33], [4.49, 12.35, 22.35], [1.45, 12.35, 22.39], [2.98, 8.16, 22.81], [5.94, 11.96, 23.4], [2.06, 6.9, 23.63], [3.88, 6.88, 23.67], [0.01, 8.89, 23.78], [2.97, 9.63, 23.88], [5.94, 10.58, 24.47], [1.39, 9.57, 24.65], [4.55, 9.49, 24.65], [3.48, 11.83, 24.55], [5.05, 7.73, 24.72], [0.93, 7.7, 24.74], [2.36, 8.7, 48.93], [0.8, 10.9, 48.8], [5.33, 8.7, 49.02], [5.33, 10.9, 46.73], [3.83, 8.7, 46.7], [2.36, 10.9, 46.71], [2.35, 8.7, 44.5], [0.86, 10.9, 44.5], [5.33, 8.7, 44.5], [5.33, 10.9, 42.29], [3.84, 8.7, 42.29], [2.35, 10.9, 42.29], [2.35, 8.7, 40.07], [0.86, 10.9, 40.07], [5.33, 8.7, 40.07], [5.33, 10.9, 37.85], [3.84, 8.7, 37.85], [2.35, 10.9, 37.85], [2.35, 8.7, 35.63], [0.86, 10.9, 35.63], [5.33, 8.7, 35.63], [5.33, 10.9, 33.42], [3.84, 8.7, 33.42], [2.35, 10.9, 33.41], [2.35, 8.7, 31.17], [0.86, 10.89, 31.19], [5.32, 8.71, 31.2], [5.36, 10.94, 28.99], [3.82, 8.7, 28.96], [2.35, 10.87, 28.86], [2.68, 8.53, 26.36], [0.91, 10.77, 26.4], [5.52, 8.72, 27.01], [2.36, 13.1, 48.93], [0.8, 2.1, 48.8], [5.33, 13.09, 49.02], [5.33, 2.1, 46.73], [3.83, 13.1, 46.7], [2.36, 2.11, 46.71], [2.35, 13.1, 44.5], [0.86, 2.1, 44.5], [5.33, 13.1, 44.5], [5.33, 2.1, 42.29], [3.84, 13.1, 42.29], [2.35, 2.1, 42.29], [2.35, 13.1, 40.07], [0.86, 2.1, 40.07], [5.33, 13.1, 40.07], [5.33, 2.1, 37.85], [3.84, 13.1, 37.85], [2.35, 2.1, 37.85], [2.35, 13.1, 35.63], [0.86, 2.1, 35.63], [5.33, 13.1, 35.63], [5.33, 2.1, 33.42], [3.84, 13.1, 33.42], [2.35, 2.1, 33.41], [2.35, 13.06, 31.22], [0.86, 2.1, 31.22], [5.33, 13.1, 31.21], [5.46, 2.06, 28.86], [3.84, 13.09, 29.04], [2.47, 2.11, 29.16], [2.11, 0.14, 26.92], [0.14, 2.05, 25.74], [5.15, 12.97, 26.79], [2.36, 4.31, 48.93], [0.8, 6.5, 48.8], [5.33, 4.3, 49.02], [5.33, 6.5, 46.73], [3.83, 4.3, 46.7], [2.36, 6.5, 46.71], [2.35, 4.3, 44.5], [0.86, 6.5, 44.5], [5.33, 4.3, 44.5], [5.33, 6.5, 42.29], [3.84, 4.3, 42.29], [2.35, 6.5, 42.29], [2.35, 4.3, 40.07], [0.86, 6.5, 40.07], [5.33, 4.3, 40.07], [5.33, 6.5, 37.85], [3.84, 4.3, 37.85], [2.35, 6.5, 37.85], [2.35, 4.3, 35.63], [0.86, 6.5, 35.63], [5.33, 4.3, 35.63], [5.33, 6.5, 33.42], [3.84, 4.3, 33.42], [2.35, 6.5, 33.41], [2.35, 4.34, 31.22], [0.86, 6.51, 31.2], [5.33, 4.28, 31.21], [5.31, 6.49, 29.06], [3.84, 4.3, 29.05], [2.33, 6.5, 28.87], [2.35, 4.05, 26.74], [0.77, 6.58, 26.64], [5.36, 4.33, 26.98]], "relaxed_positions_A": [[3.83, 2.18, 6.98], [2.13, 2.18, 6.98], [3.0, 4.42, 7.13], [1.6, 0.4, 7.03], [4.36, 0.41, 7.03], [5.95, 5.99, 7.27], [0.0, 0.29, 7.56], [2.98, 1.0, 7.9], [0.91, 2.99, 7.95], [5.04, 2.99, 7.96], [0.0, 4.53, 8.19], [5.95, 1.72, 8.78], [1.45, 4.09, 9.23], [4.51, 4.1, 9.24], [2.98, 4.87, 9.37], [4.44, 6.51, 9.33], [1.51, 6.5, 9.33], [2.98, 1.47, 9.67], [4.49, 2.37, 9.62], [1.47, 2.37, 9.62], [0.0, 4.81, 10.04], [0.0, 1.98, 10.62], [5.04, 3.52, 10.89], [0.92, 3.52, 10.89], [2.98, 5.56, 10.97], [5.95, 6.39, 10.93], [0.0, 0.64, 11.7], [4.45, 6.16, 11.83], [1.51, 6.16, 11.83], [2.98, 1.88, 11.88], [2.05, 4.41, 11.98], [3.9, 4.41, 11.98], [0.93, 0.48, 13.25], [5.03, 0.48, 13.25], [0.0, 3.01, 13.34], [1.51, 5.32, 13.4], [4.45, 5.32, 13.4], [2.98, 4.25, 13.52], [0.0, 5.15, 14.25], [2.98, 5.94, 14.27], [3.9, 1.35, 14.35], [2.05, 1.35, 14.35], [2.98, 2.88, 14.59], [2.98, 0.07, 15.21], [4.45, 2.5, 15.59], [1.51, 2.5, 15.59], [0.0, 3.37, 15.64], [1.49, 4.93, 15.81], [4.47, 4.93, 15.81], [2.98, 6.49, 15.98], [1.51, 0.77, 16.02], [4.45, 0.77, 16.02], [2.98, 3.19, 16.41], [2.98, 0.38, 17.03], [2.05, 1.92, 17.26], [3.9, 1.92, 17.26], [0.0, 3.92, 17.35], [2.98, 4.71, 17.36], [0.0, 5.6, 18.1], [1.47, 4.53, 18.22], [4.48, 4.53, 18.22], [0.0, 0.25, 18.27], [5.03, 2.78, 18.37], [0.93, 2.78, 18.37], [0.93, 5.45, 19.64], [5.03, 5.45, 19.64], [2.98, 1.38, 19.73], [4.48, 3.69, 19.79], [1.47, 3.69, 19.79], [0.0, 2.62, 19.91], [2.98, 3.51, 20.67], [5.95, 4.28, 20.63], [3.91, 6.34, 20.74], [2.06, 6.34, 20.74], [5.95, 1.26, 20.96], [2.98, 5.05, 21.58], [1.45, 0.89, 21.98], [4.47, 0.88, 21.95], [2.97, 1.75, 22.02], [4.44, 3.34, 22.28], [1.48, 3.32, 22.26], [5.96, 4.98, 22.22], [1.54, 5.77, 22.39], [4.43, 5.75, 22.4], [5.92, 1.54, 22.78], [2.98, 5.34, 23.41], [4.99, 0.28, 23.61], [0.89, 0.29, 23.62], [2.94, 2.25, 23.79], [5.92, 2.95, 23.89], [2.93, 3.9, 24.4], [4.38, 2.9, 24.68], [1.55, 2.93, 24.63], [0.11, 5.4, 24.42], [1.99, 1.14, 24.75], [3.87, 1.05, 24.77], [0.85, 8.77, 6.98], [5.11, 8.77, 6.98], [0.02, 11.01, 7.13], [4.58, 7.0, 7.03], [1.38, 7.01, 7.03], [2.98, 12.58, 7.27], [2.98, 6.88, 7.56], [0.0, 7.6, 7.9], [3.89, 9.58, 7.95], [2.07, 9.58, 7.96], [2.98, 11.12, 8.19], [2.98, 8.31, 8.78], [4.43, 10.69, 9.23], [1.53, 10.69, 9.24], [0.0, 11.46, 9.37], [1.46, 13.1, 9.33], [4.49, 13.1, 9.33], [0.0, 8.07, 9.67], [1.51, 8.96, 9.62], [4.44, 8.96, 9.62], [2.98, 11.4, 10.04], [2.98, 8.57, 10.62], [2.06, 10.12, 10.89], [3.9, 10.12, 10.89], [5.95, 12.15, 10.97], [2.98, 12.98, 10.93], [2.98, 7.23, 11.7], [1.47, 12.76, 11.83], [4.48, 12.76, 11.83], [0.0, 8.47, 11.88], [5.03, 11.0, 11.98], [0.93, 11.0, 11.98], [3.9, 7.08, 13.25], [2.05, 7.08, 13.25], [2.98, 9.61, 13.34], [4.48, 11.92, 13.4], [1.47, 11.92, 13.4], [0.0, 10.85, 13.52], [2.98, 11.74, 14.25], [0.0, 12.53, 14.27], [0.93, 7.94, 14.35], [5.03, 7.94, 14.35], [0.0, 9.47, 14.59], [0.0, 6.67, 15.21], [1.47, 9.09, 15.59], [4.48, 9.09, 15.59], [2.98, 9.96, 15.64], [4.47, 11.52, 15.81], [1.49, 11.52, 15.81], [0.0, 13.08, 15.98], [4.48, 7.36, 16.02], [1.47, 7.36, 16.02], [0.0, 9.78, 16.41], [0.0, 6.98, 17.03], [5.03, 8.51, 17.26], [0.93, 8.51, 17.26], [2.98, 10.51, 17.35], [0.0, 11.3, 17.36], [2.98, 12.2, 18.1], [4.45, 11.13, 18.22], [1.51, 11.13, 18.22], [2.98, 6.84, 18.27], [2.05, 9.37, 18.37], [3.9, 9.37, 18.37], [3.9, 12.04, 19.64], [2.05, 12.04, 19.64], [0.0, 7.98, 19.73], [1.51, 10.29, 19.79], [4.45, 10.29, 19.79], [2.98, 9.22, 19.91], [5.96, 10.1, 20.68], [2.98, 10.88, 20.64], [0.92, 12.92, 20.73], [5.03, 12.92, 20.71], [2.99, 7.87, 20.98], [5.95, 11.64, 21.58], [4.46, 7.48, 22.01], [1.53, 7.5, 21.99], [5.97, 8.36, 22.06], [1.5, 9.95, 22.31], [4.47, 9.94, 22.3], [2.98, 11.54, 22.27], [4.49, 12.35, 22.36], [1.45, 12.35, 22.39], [3.0, 8.14, 22.83], [5.94, 11.94, 23.41], [2.08, 6.89, 23.64], [3.9, 6.86, 23.68], [0.04, 8.86, 23.85], [3.0, 9.55, 23.95], [5.96, 10.56, 24.49], [1.42, 9.56, 24.68], [4.58, 9.43, 24.73], [3.02, 11.86, 24.51], [5.11, 7.65, 24.74], [0.96, 7.63, 24.78], [2.29, 8.74, 48.98], [0.74, 10.93, 48.85], [5.26, 8.73, 49.07], [5.26, 10.93, 46.78], [3.76, 8.74, 46.75], [2.29, 10.94, 46.77], [2.29, 8.74, 44.55], [0.8, 10.93, 44.55], [5.26, 8.74, 44.55], [5.26, 10.94, 42.34], [3.77, 8.74, 42.34], [2.29, 10.94, 42.34], [2.29, 8.74, 40.12], [0.8, 10.94, 40.12], [5.26, 8.74, 40.12], [5.26, 10.94, 37.9], [3.77, 8.74, 37.9], [2.29, 10.94, 37.9], [2.29, 8.74, 35.69], [0.8, 10.94, 35.69], [5.26, 8.74, 35.68], [5.26, 10.94, 33.47], [3.77, 8.74, 33.47], [2.29, 10.94, 33.47], [2.27, 8.74, 31.22], [0.79, 10.92, 31.25], [5.24, 8.75, 31.26], [5.3, 10.99, 29.05], [3.75, 8.75, 29.04], [2.31, 10.91, 28.92], [2.6, 8.59, 26.49], [0.92, 10.83, 26.45], [5.45, 8.78, 27.08], [2.29, 13.14, 48.98], [0.74, 2.14, 48.85], [5.26, 13.13, 49.07], [5.26, 2.14, 46.78], [3.76, 13.13, 46.75], [2.29, 2.14, 46.77], [2.29, 13.13, 44.55], [0.8, 2.14, 44.55], [5.26, 13.13, 44.55], [5.26, 2.14, 42.34], [3.77, 13.13, 42.34], [2.29, 2.14, 42.34], [2.29, 13.13, 40.12], [0.8, 2.14, 40.12], [5.26, 13.13, 40.12], [5.26, 2.14, 37.9], [3.77, 13.13, 37.9], [2.29, 2.14, 37.9], [2.29, 13.13, 35.69], [0.8, 2.14, 35.69], [5.26, 13.13, 35.68], [5.26, 2.14, 33.47], [3.77, 13.13, 33.47], [2.29, 2.14, 33.47], [2.3, 13.09, 31.26], [0.8, 2.14, 31.3], [5.28, 13.14, 31.27], [5.41, 2.11, 28.96], [3.82, 13.13, 29.12], [2.4, 2.15, 29.22], [2.1, 0.16, 27.01], [0.1, 2.1, 25.82], [5.12, 13.06, 26.84], [2.29, 4.34, 48.98], [0.74, 6.54, 48.85], [5.26, 4.34, 49.07], [5.26, 6.54, 46.78], [3.76, 4.34, 46.75], [2.29, 6.54, 46.77], [2.29, 4.34, 44.55], [0.8, 6.54, 44.55], [5.26, 4.34, 44.55], [5.26, 6.54, 42.34], [3.77, 4.34, 42.34], [2.29, 6.54, 42.34], [2.29, 4.34, 40.12], [0.8, 6.54, 40.12], [5.26, 4.34, 40.12], [5.26, 6.54, 37.9], [3.77, 4.34, 37.9], [2.29, 6.54, 37.9], [2.29, 4.34, 35.69], [0.8, 6.54, 35.69], [5.26, 4.34, 35.68], [5.26, 6.54, 33.47], [3.77, 4.34, 33.47], [2.29, 6.54, 33.47], [2.28, 4.38, 31.28], [0.78, 6.55, 31.25], [5.26, 4.32, 31.26], [5.19, 6.54, 29.11], [3.76, 4.34, 29.1], [2.22, 6.53, 28.93], [2.18, 4.13, 26.83], [0.61, 6.58, 26.69], [5.2, 4.35, 26.99]], "largest_force_eV_per_A": 0.252}, "notes_on_the_results": {"warnings": ["Alone, the slab of MgB₇ has states deep in its gap, as a face that isn't fully reconstructed does. Its bare levels, the dipole and the work may therefore be far from a real surface's, and so may the line-up where the crystals hardly bond.", "The joined cell has next to no gap in r²SCAN, so the offsets depend on how the states there are filled.", "The joined cell has rearranged, moving an atom of Ni in LuNiSb by 1.2 Å, and another search could end elsewhere.", "Relaxation hadn't settled in the joined cell (0.25 eV/Å)."]}, "run_times": ["structure search with the learned potential PET-MAD and D3 (291 atoms): 637 s on 16 vCPUs (AMD EPYC).", "r²SCAN+rVV10 potentials and edges of a bulk crystal in our DFT code (32 atoms): 11 s on 16 vCPUs (Intel Xeon).", "HSE06 band edges of a bulk crystal in our DFT code (32 atoms): 22 s on 16 vCPUs (Intel Xeon).", "r²SCAN+rVV10 potentials and edges of a bulk crystal in our DFT code (3 atoms): 5 s on 16 vCPUs (AMD EPYC).", "HSE06 band edges of a bulk crystal in our DFT code (3 atoms): 75 s on 16 vCPUs (AMD EPYC).", "r²SCAN+rVV10 relaxation of a slab in our DFT code, 4 runs (99 to 291 atoms): 3,088 to 18,892 s each on 16 vCPUs (Intel Xeon).", "r²SCAN+rVV10 single point of a slab in our DFT code, 2 runs (99 to 291 atoms): 843 to 4,828 s each on 16 vCPUs (Intel Xeon).", "r²SCAN+rVV10 relaxation of a slab in our DFT code (192 atoms): 347 s on 16 vCPUs (Intel Xeon).", "r²SCAN+rVV10 single point of a slab in our DFT code (192 atoms): 104 s on 16 vCPUs (Intel Xeon)."]}